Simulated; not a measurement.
{"formula": "Ba3ScUS6", "space_group": "R-3c", "property": "effective masses", "method": {"name": "r²SCAN+rVV10 without spin–orbit coupling or phonons, as the bare bands' conductivity masses, averaged over each edge's carriers at 300 K", "program": "The DFT code and BoltzTraP2 26.3.1", "known_error": "Our tests don't cover masses that fail their checks, or that are from a gap under 0.1 eV."}, "notes": ["In reality an actinide's 5f bands are much changed by spin–orbit coupling and by correlation, which are left out, so the figures for any edge that is made of them are only a rough guide.", "The remaining notes are on the crystal's structure and ground state.", "A partly filled 5f shell has several states in r²SCAN, and a calculation can end in one that is up to 0.1 eV per atom above the lowest, with another gap and another ranking of the magnetic orders.", "The ground state's moments on uranium are the spins alone, without the orbital moments that spin–orbit coupling brings. The real moments on uranium, and their order, may be quite different, or they may vanish.", "r²SCAN puts the filled 5f levels of uranium too high and the empty ones too low, so the real gap may be much wider than r²SCAN's.", "r²SCAN+rVV10 can choose the wrong magnetic order, or give one to a crystal that really has none."], "caution": "Some of these results are doubtful; see the notes after them.", "values": {"electron_mass_mₑ": null, "hole_mass_mₑ": null}, "structure": {"cell": {"a": 12.112, "c": 13.893}, "sites": [["Ba", "18e", 0.3761, 0, 0.25], ["Sc", "6b", 0, 0, 0], ["U", "6a", 0, 0, 0.25], ["S", "36f", 0.0235, 0.181, 0.3865]], "relaxed_in": "r²SCAN+rVV10", "starting_structure": "a guess, made by putting other elements into another crystal's structure, and relaxing or resizing it with learned potentials"}, "ground_state": {"method": "r²SCAN+rVV10", "program": "dft", "energy_above_hull_meV_per_atom": 0, "magnetic_order": "ferromagnetic", "kind_of_order_is_decided_in_this_method": false}, "notes_on_the_results": {"notes": ["Carrier masses, by BoltzTraP2 on the DFT code's bands in r²SCAN+rVV10 without spin–orbit coupling, whose gap is 0.05 eV. They are averaged over the carriers in all of a band edge's valleys at 300 K, with one relaxation time, and over magnetic domains. Below, k is in the reciprocal axes of the conventional cell. The figures in these notes are only a guide, and aren't given as values.", "Electrons, whose edge lies at a point near k = (0.33, 0.33, 0): 6.35 mₑ in the ab plane and 0.11 along c, with a harmonic mean of 0.33. Their density-of-states mass, that of one band with both spins which would hold as many carriers as all their valleys do, is 1.78 mₑ. At the edge's own wavevector, the next band of its spin lies 0.55 eV higher. Among the states within 0.1 eV of the edge, that vertical distance falls to about 0.37 eV. The other spin's edge lies about 0.37 eV higher.", "Holes, whose edge lies at Γ: 27.5 mₑ in the ab plane and 3.05 along c, with a harmonic mean of 7.50. Their density-of-states mass, that of one band with both spins which would hold as many carriers as all their valleys do, is 8.03 mₑ. At the edge's own wavevector, the next band of its spin lies 0.03 eV lower. Among the states within 0.1 eV of the edge, that vertical distance falls to zero. The other spin's edge lies about 2.12 eV lower.", "With a gap under 0.1 eV the masses are unsure, since a slight error in the levels could close it, or change a light mass greatly.", "A check of the slopes at some points suggests that the interpolation makes the electrons about 8% too heavy.", "The remaining notes are on the crystal's structure and ground state.", "The magnetic order is undecided, since the lowest states are too close to rank with confidence.", "A distortion to a lower symmetry shifts atoms by up to 0.01 Å, which is averaged out in the structure that is given."]}, "run_times": {"this_property": ["r²SCAN+rVV10 single point with band energies, 7 runs (22 atoms, 144 k-points, spin-polarised): from 1.7 min (bands at 33 k-points) to 10 min (bands at 320 k-points) on 16 vCPUs, summing to 43 min.", "BoltzTraP2, band interpolation and Boltzmann transport (22 atoms, 9 bands, 755 irreducible k-points): 16 s on 4 vCPUs (AMD EPYC).", "Together these used 11 vCPU-hours."]}}